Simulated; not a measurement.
{"formula": "Sr6MnN5", "space_group": "P6_3/mcm", "property": "band gap", "method": {"name": "HSE06, without phonons or spin–orbit coupling", "program": "dft", "known_error": "In our tests on 44 magnetic insulators of 3d metals, HSE06 missed the measured gap, mostly an edge of absorption, by 0.7 eV on average, and was usually too wide."}, "notes": ["Whether the gap is direct is judged in the zone of the magnetic cell, which is twice as large as the crystal's primitive cell and folds its bands.", "The remaining notes are on the crystal's structure and ground state.", "r²SCAN can choose the wrong magnetic order, or give one to a crystal that really has none."], "structure": {"cell": {"a": 6.593, "c": 13.14}, "sites": [["Sr", "12k", 0.3943, 0, 0.1202], ["Mn", "2a", 0, 0, 0.25], ["N", "4d", "1/3", "2/3", 0], ["N", "6g", 0.7293, 0, 0.25]], "relaxed_in": "r²SCAN", "starting_structure": "a guess, made by putting other elements into another crystal's structure, and relaxing or resizing it with learned potentials"}, "values": {"band_gap_eV": 1.86, "gap_type": "indirect, but nearly direct", "least_direct_gap_eV": 1.88}, "ground_state": {"method": "r²SCAN", "program": "dft", "energy_above_hull_meV_per_atom": 11, "band_gap_eV": 1.15, "magnetic_order": "antiferromagnetic"}, "run_times": {"this_property": ["HSE06 single point with band energies (48 atoms, 8 k-points, bands at 5 k-points, spin-polarised): 2.0 min on 32 vCPUs (AMD EPYC)."]}}